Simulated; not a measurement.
{"title": "Ordered monolayers of R–PO(OH)₂ (R = 11-aminoundecyl) on bare NiAl(110)", "method": "Plane-wave PAW DFT in VASP 6.6.1, at 0 K with no vibrations. rev-vdW-DF2 relaxed the structures, and r²SCAN+rVV10, optB88-vdW and BEEF-vdW are single points on those. The three vdW-DFs use VASP's recommended PAW datasets at 500 eV, and r²SCAN+rVV10 harder ones at 600 eV. The single points have real-space projectors, a dipole correction and on a metal a finer mesh of k-points than the relaxations. Smearing is Gaussian, of 0.15 eV on a metal and otherwise 0.03, and energies are extrapolated to none. At each density, rigid molecules with extended chains were packed from random starts, the learned potential PET-MAD-S with D3 relaxed and varied the best of those, and DFT relaxed the lowest few. The free molecule is the lowest of up to four conformers, with its chain extended. A second search on the potential began from the lowest arrangements of the heads and their protons that it had found with ethyl tails.", "known_errors": "This kind of calculation missed our marks against measured monolayers, each of which was compared at its measured density, or else at the one with the lowest energy per molecule. For 33 layers the change of work function was off by 0.5 to 0.6 eV (69 to 87%, by the functional), mostly too negative, which is about as poor as guessing one value. Only 8 of those were measured from a clean face, and there rev-vdW-DF2 was off by 0.4 eV (56%). The tilts of 22 were off by 23° (109%), mostly too large. The thicknesses of 13 were off by 18%, and the densities of 18 by 19%, both mostly too small. The energies are unchecked. A second, harder search of 55 random layers found a packing over 0.1 eV lower for 3 of them, by up to 0.3 eV (16%). It moved their changes of work function, which depend strongly on the packing, by about 0.14 eV (12%) on average, and by up to 1.6 eV. Finer k-points moved 16 layers' energies by at most 0.02 eV (0.3% on average). The layer is a perfect crystal with at most three molecules in its cell, on a flat face. So small a cell can space the heads unevenly, which overstates a layer's crowding. A real layer has disordered chains, domains and pinholes, and may rebuild the face, as thiolates do on Cu, Ag and Au by binding adatoms. The search started from the stated form of the head, with acidic protons free to move, so another form may be lower. No barrier to forming the layer, or to its falling apart, was calculated. The energies leave out the entropy that a gas loses on binding, and any solvent, so they don't by themselves say which density forms. ", "face": {"name": "bare NiAl(110)", "made": "The slab was cut from the bulk crystal, with 4 atomic layers. The lowest 2 are held at the bulk's places. It keeps the lattice constants of r²SCAN+rVV10, and was relaxed again in each layer's own cell."}, "molecule": {"formula": "C₁₁H₂₆NO₃P", "smiles": "OP(=O)(O)CCCCCCCCCCCN", "R": "11-aminoundecyl"}, "equation": "R–PO(OH)₂ → RPO₃H* + ½ H₂", "notation": "* marks what is on the face, and a negative energy is downhill from the clean face and the gas. A tilt is from the face's normal, and the thickness runs from the clean face's highest atom to each molecule's highest, both other than H, and is averaged over the cell's molecules. The change of work function is that of the vacuum level over the face, against that under the slab.", "layers": [{"molecules_per_nm²": 4.33, "area_per_molecule_Å²": 23.1, "molecules_in_the_cell": 1, "k_points": "9×9", "energy_of_the_equation_per_molecule_eV": {"rev-vdW-DF2": -3.28, "r²SCAN+rVV10": -3.32, "optB88-vdW": -3.86, "BEEF-vdW": -2.89}, "energy_per_area_in_rev-vdW-DF2_eV_per_nm²": -14.2, "change_of_work_function_eV": {"rev-vdW-DF2": -2.87, "r²SCAN+rVV10": -3.01, "optB88-vdW": -2.85, "BEEF-vdW": -2.79}, "work_function_of_the_clean_slab_eV": {"rev-vdW-DF2": 4.95, "r²SCAN+rVV10": 4.9, "optB88-vdW": 4.92, "BEEF-vdW": 4.93}, "tilt_of_each_tail_degrees": [38], "thickness_Å": 15.2, "gauche_bonds_within_the_cell's_tails": 0, "each_molecule's_bonds_to_the_face_Å": ["O–Al 1.88, O–Al 1.91"], "packings_relaxed_with_the_potential": 240, "DFT's_other_packings_above_it_eV_per_molecule": [0.03, 0.11]}, {"molecules_per_nm²": 3.46, "area_per_molecule_Å²": 28.9, "molecules_in_the_cell": 2, "k_points": "4×8", "energy_of_the_equation_per_molecule_eV": {"rev-vdW-DF2": -3.17, "r²SCAN+rVV10": -3.2, "optB88-vdW": -3.71, "BEEF-vdW": -2.84}, "energy_per_area_in_rev-vdW-DF2_eV_per_nm²": -11.0, "change_of_work_function_eV": {"rev-vdW-DF2": -1.86, "r²SCAN+rVV10": -1.97, "optB88-vdW": -1.84, "BEEF-vdW": -1.78}, "work_function_of_the_clean_slab_eV": {"rev-vdW-DF2": 4.92, "r²SCAN+rVV10": 4.87, "optB88-vdW": 4.9, "BEEF-vdW": 4.91}, "tilt_of_each_tail_degrees": [49, 49], "thickness_Å": 13.3, "gauche_bonds_within_the_cell's_tails": 0, "each_molecule's_bonds_to_the_face_Å": ["O–Al 1.86, O–Al 1.91", "O–Al 1.89, O–Al 1.91"], "packings_relaxed_with_the_potential": 239, "DFT's_other_packings_above_it_eV_per_molecule": [0.14, 0.16]}], "between_the_densities": {"molecules_per_nm²_with_the_lowest_energy_per_molecule": {"rev-vdW-DF2": 4.33, "r²SCAN+rVV10": 4.33, "optB88-vdW": 4.33, "BEEF-vdW": 4.33}, "one_density_is_within_0.05_eV_of_the_lowest_in_every_method": true, "energy_of_each_added_molecule_eV": {"from 3.46 to 4.33 per nm²": {"rev-vdW-DF2": -3.7, "r²SCAN+rVV10": -3.8, "optB88-vdW": -4.5, "BEEF-vdW": -3.1}}, "note": "An added molecule's energy is a small difference between two layers, which magnifies their errors several times."}, "structure_of_one_layer": {"molecules_per_nm²": 4.33, "cell_Å": [[-2.857, 4.041, 0.0], [-2.857, -4.041, 0.0], [0.0, 0.0, 42.0]], "atoms_Å": ["Ni -2.86 2.02 1.00 held", "Al -4.29 0.00 1.00 held", "Ni 0.00 0.00 3.02 held", "Al -1.43 -2.02 3.02 held", "Ni -2.86 -2.02 5.06", "Al -1.43 -0.00 5.01", "Ni -2.85 0.01 6.89", "Al -1.42 2.04 7.38", "Ni -2.86 -2.02 1.00 held", "Al -1.43 0.00 1.00 held", "Ni -2.86 0.00 3.02 held", "Al -1.43 2.02 3.02 held", "Ni -2.86 2.02 5.10", "Al -4.29 0.00 5.02", "Ni -0.01 0.02 6.89", "Al -1.45 -2.01 7.37", "O -1.59 2.08 9.29", "P -2.88 1.74 10.06", "O -4.16 1.99 9.24", "O -2.86 0.24 10.59", "C -2.92 2.71 11.57", "C -4.06 2.35 12.52", "C -4.22 3.41 13.62", "C -5.39 3.13 14.56", "C -5.54 4.20 15.65", "C -6.72 3.96 16.59", "C -6.85 5.04 17.67", "C -8.03 4.81 18.61", "C -8.17 5.89 19.69", "C -9.40 5.65 20.58", "C -9.56 6.70 21.67", "N -10.81 6.48 22.42", "H -3.10 -0.46 9.93", "H -1.93 2.62 12.06", "H -3.00 3.76 11.22", "H -3.88 1.36 12.97", "H -5.01 2.28 11.95", "H -4.36 4.40 13.14", "H -3.28 3.48 14.21", "H -6.33 3.07 13.97", "H -5.27 2.14 15.03", "H -5.65 5.20 15.17", "H -4.61 4.25 16.23", "H -6.61 2.97 17.08", "H -7.66 3.91 16.01", "H -5.91 5.08 18.26", "H -6.95 6.03 17.18", "H -7.93 3.82 19.09", "H -8.97 4.76 18.02", "H -7.26 5.91 20.32", "H -8.24 6.88 19.21", "H -9.33 4.65 21.04", "H -10.32 5.65 19.96", "H -9.62 7.71 21.22", "H -8.65 6.70 22.32", "H -10.88 7.12 23.21", "H -10.82 5.53 22.80"]}, "run_times": ["rev-vdW-DF2 relaxation of a molecule in VASP, with the learned potential PET-MAD-S choosing the steps, 4 runs (42 atoms): 250 to 518 s each on 32 vCPUs (AMD EPYC, Intel Xeon).", "single points of a molecule in VASP, in rev-vdW-DF2, optB88-vdW, BEEF-vdW (42 atoms): 497 s on 32 vCPUs (AMD EPYC).", "single points of a molecule in VASP, in r²SCAN+rVV10 (42 atoms): 528 s on 32 vCPUs (Intel Xeon).", "rev-vdW-DF2 relaxation of a molecule in VASP, with the learned potential PET-MAD-S choosing the steps (2 atoms): 160 s on 8 vCPUs (AMD EPYC).", "single points of a molecule in VASP, in rev-vdW-DF2, optB88-vdW, BEEF-vdW (2 atoms): 206 s on 8 vCPUs (AMD EPYC).", "single points of a molecule in VASP, in r²SCAN+rVV10 (2 atoms): 183 s on 8 vCPUs (AMD EPYC).", "search over packings with the learned potential PET-MAD-S and D3, 6 runs (28 to 57 atoms): 112 to 430 s each on 16 vCPUs (AMD EPYC, Intel Xeon).", "rev-vdW-DF2 relaxation in VASP, with the learned potential PET-MAD-S choosing the steps, 7 runs (57 to 122 atoms): 1,797 to 5,392 s each on 32 vCPUs (AMD EPYC, Intel Xeon).", "rev-vdW-DF2 relaxation in VASP, with the learned potential PET-MAD-S choosing the steps, 5 runs (16 to 40 atoms): 409 to 1,402 s each on 16 vCPUs (AMD EPYC, Intel Xeon).", "single points in VASP, in rev-vdW-DF2, optB88-vdW, BEEF-vdW, 2 runs (57 to 122 atoms): 1,658 to 5,298 s each on 32 vCPUs (AMD EPYC).", "single points in VASP, in r²SCAN+rVV10, 4 runs (16 to 122 atoms): 2,711 to 8,588 s each on 32 vCPUs (AMD EPYC, Intel Xeon).", "single points in VASP, in rev-vdW-DF2, with spin, 2 runs (57 to 122 atoms): 958 to 1,198 s each on 32 vCPUs (AMD EPYC, Intel Xeon).", "single points in VASP, in rev-vdW-DF2, optB88-vdW, BEEF-vdW, 2 runs (16 to 40 atoms): 1,875 to 2,789 s each on 16 vCPUs (AMD EPYC).", "search over packings with the learned potential PET-MAD-S and D3, 6 runs (64 to 122 atoms): 327 to 753 s each on 32 vCPUs (AMD EPYC, Intel Xeon)."]}